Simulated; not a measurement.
{"formula": "Y2O2(SeO4)", "space_group": "I4_1/acd", "property": "phonon spectrum", "method": {"name": "harmonic phonons by finite displacements in r²SCAN", "program": "The DFT code for the forces and phonopy 4.13 for the interpolation, with our own scripts for the force constants and sums", "known_error": "In our tests of r²SCAN on insulators without moments, the highest optical frequency at Γ, without any longitudinal shift, was typically 1.3% from the measured one (91 crystals) and the entropy at 298 K 1.2% (62), with nine in ten within about 6 and 4%, but one soft polar mode was 30% too low."}, "notes": ["The force constants are from frozen waves at 4 distinct wavevectors, on a superlattice that is at least 11 Å across.", "The LO–TO splitting is from Born charges and ε∞ found by perturbation theory with r²SCAN.", "The sums over the modes are given whether or not the crystal survives to each temperature, and leave out anharmonicity and thermal expansion.", "An instability between the calculated wavevectors could be missed, as could a weak one to a uniform strain.", "The Debye temperature is that of a Debye spectrum with the same mean frequency, and can lie far from the usual one, which rests on the sound waves.", "The dispersion's lines are in the reciprocal axes of the conventional cell, and run from Γ up to the wave that doubles the primitive cell. A point with * is interpolated, which is least sure for the lowest branches, and can make a real mode imaginary. At ζ = 0 the longitudinal modes have their shift for that direction. Only the lowest and the highest modes are listed, and … stands for the rest.", "Wavevectors q are in the reciprocal axes of the conventional cell.", "The remaining notes are on the crystal's structure and ground state.", "The gap in r²SCAN is typically 20 to 30% too narrow, by our tests."], "values": {"has_imaginary_modes": false, "highest_frequency_cm-1": 923, "optical_frequencies_at_gamma_cm-1": [59, 59, 70, 70, 99, 99, 139, 142, 142, 148, 153, 153, 156, 156, 156, 156, 161, 161, 167, 167, 172, 172, 172, 173, 174, 175, 175, 176, 177, 177, 178, 212, 227, 256, 257, 258, 261, 261, 265, 265, 271, 277, 278, 291, 291, 294, 294, 306, 310, 317, 317, 324, 328, 355, 356, 356, 362, 362, 364, 369, 374, 395, 395, 401, 401, 401, 401, 403, 403, 424, 449, 449, 450, 450, 460, 486, 486, 492, 493, 517, 517, 517, 522, 522, 588, 600, 600, 605, 605, 798, 798, 798, 798, 809, 810, 818, 818, 818, 818, 827, 828, 843, 844, 882, 923], "frequencies_at_zone_boundary_cm-1": {"q = (0, 0, 1)": [33, 33, 34, 34, 76, 76, 87, 87, 90, 90, 141, 141, 152, 152, 157, 157, 157, 157, 159, 159, 169, 169, 171, 171, 172, 172, 175, 175, 175, 175, 178, 178, 198, 198, 220, 220, 257, 257, 259, 259, 266, 266, 267, 267, 278, 278, 289, 289, 296, 296, 311, 311, 316, 316, 326, 326, 356, 356, 358, 358, 362, 362, 372, 372, 395, 395, 401, 401, 402, 402, 403, 403, 450, 450, 450, 450, 460, 460, 486, 486, 492, 492, 517, 517, 522, 522, 588, 588, 600, 600, 605, 605, 797, 797, 798, 798, 810, 810, 818, 818, 818, 818, 827, 827, 844, 844, 923, 923], "q = (1/2, 0, 1/2)": [89, 89, 96, 96, 102, 102, 109, 109, 121, 121, 124, 124, 130, 130, 135, 135, 143, 143, 150, 150, 165, 165, 169, 169, 184, 184, 185, 185, 213, 213, 213, 213, 220, 220, 222, 222, 234, 234, 237, 237, 241, 241, 245, 245, 272, 272, 278, 278, 320, 320, 330, 330, 333, 333, 337, 337, 364, 364, 369, 369, 382, 382, 399, 399, 403, 403, 406, 406, 417, 417, 440, 440, 449, 449, 466, 466, 479, 479, 479, 479, 481, 481, 488, 488, 559, 559, 566, 566, 569, 569, 572, 572, 810, 810, 810, 810, 810, 810, 811, 811, 836, 836, 840, 840, 859, 859, 863, 863], "q = (1/2, 1/2, 0)": [93, 93, 93, 93, 116, 116, 121, 121, 124, 124, 130, 130, 138, 138, 139, 139, 139, 139, 140, 140, 162, 162, 165, 165, 174, 174, 177, 177, 181, 181, 183, 183, 201, 201, 201, 201, 241, 241, 241, 241, 252, 252, 252, 252, 308, 308, 308, 308, 339, 339, 339, 339, 371, 371, 375, 375, 377, 377, 382, 382, 387, 387, 389, 389, 415, 415, 416, 416, 449, 449, 451, 451, 453, 453, 454, 454, 469, 469, 469, 469, 492, 492, 492, 492, 537, 537, 538, 538, 538, 538, 539, 539, 806, 806, 806, 806, 815, 815, 815, 815, 833, 833, 834, 834, 858, 858, 858, 858]}, "dispersion_cm-1": {"(ζ, 0, 0)": {"ζ = 0": [0, 0, 0, 59, 59, 70, 70, 99, 116, 139, 142, 142, 148, 153, 153, 156, 156, 156, 157, 161, 161, 167, 167, "…", 843, 844, 850, 882, 923], "ζ = 1/2*": [88, 90, 95, 98, 102, 104, 106, 111, 119, 122, 124, 124, 129, 132, 134, "…", 841, 857, 861, 861, 863], "ζ = 1": [33, 33, 34, 34, 76, 76, 87, 87, 90, 90, 141, 141, 152, 152, 157, 157, 157, 157, 159, 159, 169, 169, 171, 171, 172, 172, "…", 818, 818, 818, 818, 827, 827, 844, 844, 923, 923]}, "(ζ, ζ, 0)": {"ζ = 0": [0, 0, 0, 59, 59, 70, 70, 99, 116, 139, 142, 142, 148, 153, 153, 156, 156, 156, 157, 161, 161, 167, 167, "…", 843, 844, 850, 882, 923], "ζ = 1/4*": [60, 67, 77, 94, 100, 105, 116, 118, 128, 129, 132, 132, 136, 137, 141, "…", 837, 852, 858, 868, 882], "ζ = 1/2": [93, 93, 93, 93, 115, 115, 121, 121, 124, 124, 130, 130, 138, 138, 139, 139, 139, 139, 140, 140, 162, 162, 165, 165, 174, 174, 177, 177, 181, 181, 183, 183, "…", 815, 815, 815, 815, 833, 833, 834, 834, 858, 858, 858, 858]}, "(0, 0, ζ)": {"ζ = 0": [0, 0, 0, 59, 59, 70, 70, 99, 99, 139, 142, 142, 148, 153, 153, 156, 156, 156, 156, 161, 161, 167, 167, 172, 173, 173, "…", 828, 843, 844, 923, 923], "ζ = 1/2*": [17, 17, 38, 49, 49, 78, 78, 96, 96, 111, 141, 142, 153, 153, 156, 156, 157, 157, 160, 160, 168, 168, 172, 172, 172, "…", 828, 844, 844, 923, 923], "ζ = 1": [33, 33, 34, 34, 76, 76, 87, 87, 90, 90, 141, 141, 152, 152, 157, 157, 157, 157, 159, 159, 169, 169, 171, 171, 172, 172, 175, 175, 175, 175, "…", 818, 818, 818, 818, 827, 827, 844, 844, 923, 923]}}, "density_of_states": {"bin_width_cm-1": 50, "percent_of_modes": [0, 4, 12, 13, 9, 6, 5, 11, 6, 10, 3, 5, 0, 0, 0, 0, 11, 3, 0]}, "mean_frequency_cm-1": 379, "mean_frequency_by_element_cm-1": {"Y": 187, "Se": 338, "O": 450}, "debye_temperature_of_the_mean_frequency_K": 728, "widest_gap_cm-1": 192, "branch_groups": [{"branches": 92, "range_cm-1": [0, 605], "kinetic_energy_percent": {"O": 64, "Y": 26, "Se": 10}}, {"branches": 16, "range_cm-1": [797, 923], "kinetic_energy_percent": {"O": 84, "Se": 15}}], "zero_point_energy_meV_per_atom": 70.6, "vibrational_free_energy_meV_per_atom": {"50 K": 70, "100 K": 69, "200 K": 61, "298 K": 45, "600 K": -39, "1000 K": -204}, "vibrational_entropy_J_per_K_mol_atoms": {"50 K": 1.0, "100 K": 4.4, "200 K": 12.1, "298 K": 18.8, "600 K": 33.5, "1000 K": 45.5}, "isochoric_heat_capacity_J_per_K_mol_atoms": {"50 K": 2.6, "100 K": 7.6, "200 K": 14.8, "298 K": 18.6, "600 K": 22.8, "1000 K": 24.1}, "isochoric_specific_heat_at_298_K_J_per_g_K": 0.474, "mean_on_site_force_constant_N_per_m": {"Y": 222, "Se": 885, "O": 236}, "rms_displacement_along_one_axis_at_298_K_Å": {"Y": 0.066, "Se": 0.067, "O": 0.086}, "rms_displacement_along_one_axis_at_0_K_Å": {"Y": 0.035, "Se": 0.034, "O": 0.057}, "rms_displacement_by_axis_at_298_K_Å": {"Y": {"c": 0.067, "perpendicular to c": 0.066}, "Se": {"c": 0.055, "perpendicular to c": 0.073}, "O": {"c": 0.083, "perpendicular to c": 0.088}}}, "structure": {"origin_choice": 2, "cell": {"a": 5.54, "c": 29.59}, "sites": [["Y", "16d", 0, 0.25, 0.0375], ["Se", "8a", 0, 0.25, 0.375], ["O", "16e", 0.2403, 0, 0.25], ["O", "32g", 0.1598, 0.0877, 0.8387]], "relaxed_in": "r²SCAN", "starting_structure": "a guess, made by putting other elements into another crystal's structure, and relaxing or resizing it with learned potentials"}, "ground_state": {"method": "r²SCAN", "program": "dft", "energy_above_hull_meV_per_atom": 0, "magnetic_order": "none"}, "notes_on_the_results": {"notes": ["The optical frequencies at Γ are without the shift of the longitudinal modes, which takes none above the highest.", "The zone's boundary is listed only where a wave doubles the cell. The softest mode there has 54% of its kinetic energy on Y, 26% on O and 20% on Se, and moves the atoms mostly perpendicular to c."]}, "run_times": {"this_property": ["r²SCAN single point (36 atoms, 4×4×4 k-mesh): 54 s on 4 vCPUs (Intel Xeon).", "r²SCAN single point, 66 runs: from 36 s (36 atoms, 4×4×4 k-mesh) to 2.2 min (72 atoms, 32 k-points) on 16 vCPUs (Intel Xeon), summing to 77 min.", "r²SCAN DFPT permittivity and Born charges with their ground state (36 atoms, 25 k-points, further k-points of its own for the field's response): 45 s on 16 vCPUs (Intel Xeon).", "phonopy, phonon spectrum and thermal properties from given force constants (36 atoms): 9 s on 4 vCPUs (AMD EPYC).", "phonopy, phonon density of states from given force constants (36 atoms): 4 s on 4 vCPUs (AMD EPYC).", "phonopy, phonon dispersion from given force constants (36 atoms): 1 s on 4 vCPUs (AMD EPYC).", "Together these used 21 vCPU-hours."]}}